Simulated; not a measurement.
{"formula": "CsAcO2", "space_group": "P6_3/mmc", "property": "Bader charges", "method": {"name": "r²SCAN, with Bader's analysis of the density", "program": "our DFT code", "known_error": "In our tests on over 100 crystals, our DFT code's and VASP's mean charges of an element differed by 0.01 e in the median, and by about 0.3 e at most, in perchlorates, where our DFT code's match a calculation with all the electrons."}, "notes": ["A Bader charge is not an oxidation state: in a salt it's usually smaller, and in an alloy it also counts how the atoms share the space.", "Our own script averages the atoms' charges, and gives any maximum of the density on a bond between two like atoms of a non-metal or metalloid to those atoms.", "The values leave out spin–orbit coupling.", "The remaining notes are on the crystal's structure and ground state.", "The gap in r²SCAN is typically 20 to 30% too narrow, by our tests.", "With spin–orbit coupling a gap in r²SCAN is usually too narrow, so it needn't be nearer the real one than the gap without."], "structure": {"cell": {"a": 3.9, "c": 13.864}, "sites": [["Cs", "2c", "1/3", "2/3", 0.25], ["Ac", "2a", 0, 0, 0], ["O", "4f", "1/3", "2/3", 0.5878]], "relaxed_in": "r²SCAN", "starting_structure": "a guess, made by putting other elements into another crystal's structure, and relaxing or resizing it with learned potentials"}, "values": {"mean_charges_e": {"Cs": 0.78, "Ac": 2.18, "O": -1.48}, "mean_basin_volumes_Å3": {"Cs": 33.3, "Ac": 22.9, "O": 17.5}}, "ground_state": {"method": "r²SCAN", "program": "our DFT code", "energy_above_hull_meV_per_atom": 0, "magnetic_order": "none"}, "run_times": {"this_property": ["Our DFT code, r²SCAN single point with Bader charges (8 atoms, 300 k-points): 15 s on 4 vCPUs (Intel Xeon)."]}}